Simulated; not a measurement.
{"series": "Ordered monolayers: R–SH → RS* + ½ H₂; bare Cu(111); 2.60 molecules per nm²", "what_changes": "the tail", "about": "These values are gathered from the members' own records, and the series may have further members that aren't given here. A pair of members is compared in the methods that have both. The methods disagree on it if two put it in opposite orders, each by more than any stated margin, and it's otherwise too close to tell if one is within that margin. Signs are counted likewise. A percentage is null where the mean size is within the margin. Agreement between methods doesn't show that they're right.", "quantities": [{"quantity": "the energy of the equation, per molecule, in eV", "methods_and_checks": ["Plane-wave PAW DFT in VASP 6.6.1, at 0 K with no vibrations. rev-vdW-DF2 relaxed the structures, and r²SCAN+rVV10, optB88-vdW and BEEF-vdW are single points on those. These calculations missed our marks against measured monolayers, as their changes of work function are off by 69 to 87%, mostly too negative, and their energies are unchecked. A second, harder search of 55 random layers found a packing over 0.1 eV lower for 3 of them, by up to 0.3 eV (16%). It moved their changes of work function, which depend strongly on the packing, by about 0.14 eV (12%) on average, and by up to 1.6 eV."], "members": [{"member": "R = 1H,1H,2H,2H-perfluorohexyl", "rev-vdW-DF2": -1.43, "r²SCAN+rVV10": -1.72, "optB88-vdW": -1.65, "BEEF-vdW": -1.15}, {"member": "R = pentafluorophenyl", "rev-vdW-DF2": -1.31, "r²SCAN+rVV10": -1.69, "optB88-vdW": -1.46, "BEEF-vdW": -0.96}, {"member": "R = 1H,1H,2H,2H-perfluorodecyl", "rev-vdW-DF2": -1.58, "r²SCAN+rVV10": -1.93, "optB88-vdW": -1.93, "BEEF-vdW": -1.34}], "agreement": {"margin": 0.1, "all methods": {"on_each_member's_sign": {"agree": 3, "disagree": 0}, "on_each_pair's_order": {"agree": 2, "disagree": 0, "too_close_to_tell": 1}}, "r²SCAN+rVV10 against rev-vdW-DF2": {"on_each_member's_sign": {"agree": 3, "disagree": 0}, "on_each_pair's_order": {"agree": 2, "disagree": 0, "too_close_to_tell": 1}, "mean_difference": -0.34, "mean_absolute_difference_as_percent_of_the_mean_size": 23.6, "mean_absolute_difference_in_changes_between_members_as_percent_of_their_mean_size": 33.3}, "optB88-vdW against rev-vdW-DF2": {"on_each_member's_sign": {"agree": 3, "disagree": 0}, "on_each_pair's_order": {"agree": 3, "disagree": 0}, "mean_difference": -0.24, "mean_absolute_difference_as_percent_of_the_mean_size": 16.7, "mean_absolute_difference_in_changes_between_members_as_percent_of_their_mean_size": 74.1}, "BEEF-vdW against rev-vdW-DF2": {"on_each_member's_sign": {"agree": 3, "disagree": 0}, "on_each_pair's_order": {"agree": 3, "disagree": 0}, "mean_difference": 0.29, "mean_absolute_difference_as_percent_of_the_mean_size": 20.1, "mean_absolute_difference_in_changes_between_members_as_percent_of_their_mean_size": 40.7}}}, {"quantity": "the change of work function, in eV", "methods_and_checks": ["Plane-wave PAW DFT in VASP 6.6.1, at 0 K with no vibrations. rev-vdW-DF2 relaxed the structures, and r²SCAN+rVV10, optB88-vdW and BEEF-vdW are single points on those. These calculations missed our marks against measured monolayers, as their changes of work function are off by 69 to 87%, mostly too negative, and their energies are unchecked. A second, harder search of 55 random layers found a packing over 0.1 eV lower for 3 of them, by up to 0.3 eV (16%). It moved their changes of work function, which depend strongly on the packing, by about 0.14 eV (12%) on average, and by up to 1.6 eV."], "members": [{"member": "R = 1H,1H,2H,2H-perfluorohexyl", "rev-vdW-DF2": 0.23, "r²SCAN+rVV10": 0.22, "optB88-vdW": 0.24, "BEEF-vdW": 0.38}, {"member": "R = pentafluorophenyl", "rev-vdW-DF2": 0.13, "r²SCAN+rVV10": 0.07, "optB88-vdW": 0.18, "BEEF-vdW": 0.29}, {"member": "R = 1H,1H,2H,2H-perfluorodecyl", "rev-vdW-DF2": -0.19, "r²SCAN+rVV10": -0.22, "optB88-vdW": -0.15, "BEEF-vdW": -0.03}], "agreement": {"margin": 0.3, "all methods": {"on_each_member's_sign": {"agree": 0, "disagree": 0, "too_close_to_tell": 3}, "on_each_pair's_order": {"agree": 1, "disagree": 0, "too_close_to_tell": 2}}, "r²SCAN+rVV10 against rev-vdW-DF2": {"on_each_member's_sign": {"agree": 0, "disagree": 0, "too_close_to_tell": 3}, "on_each_pair's_order": {"agree": 1, "disagree": 0, "too_close_to_tell": 2}, "mean_difference": -0.0333, "mean_absolute_difference_as_percent_of_the_mean_size": null, "mean_absolute_difference_in_changes_between_members_as_percent_of_their_mean_size": null}, "optB88-vdW against rev-vdW-DF2": {"on_each_member's_sign": {"agree": 0, "disagree": 0, "too_close_to_tell": 3}, "on_each_pair's_order": {"agree": 2, "disagree": 0, "too_close_to_tell": 1}, "mean_difference": 0.0333, "mean_absolute_difference_as_percent_of_the_mean_size": null, "mean_absolute_difference_in_changes_between_members_as_percent_of_their_mean_size": null}, "BEEF-vdW against rev-vdW-DF2": {"on_each_member's_sign": {"agree": 0, "disagree": 0, "too_close_to_tell": 3}, "on_each_pair's_order": {"agree": 2, "disagree": 0, "too_close_to_tell": 1}, "mean_difference": 0.157, "mean_absolute_difference_as_percent_of_the_mean_size": null, "mean_absolute_difference_in_changes_between_members_as_percent_of_their_mean_size": null}}}]}